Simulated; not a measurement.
{"material": "P6/mmm TaB₂(10-11) on P2/c InNbO₄(110)", "family": "metals on semiconductors and insulators", "design": {"substrate": "InNbO4", "film": "TaB2", "fit": 1}, "method": "One abrupt interface between two stoichiometric slabs in vacuum, at 0 K, with the film strained to the substrate. Indices are on the axes of each space group's standard setting. Each crystal was relaxed beforehand in r²SCAN+rVV10 in VASP. The learned potential PET-MAD ranked its faces and endings, and with D3 chose the arrangement, and but for magnetic metals and some other magnets set the film's thinning and inner displacements and each slab's far face, which DFT holds as they are. r²SCAN+rVV10 in our DFT code (PAW, 480 eV, dipole correction) relaxed up to 6 Å on each side of the interface, and the same atoms of each slab alone, for up to three pairs of endings. The values are those of the pair with the highest work of separation less the cost of its two cuts, which is the potential's less what the bare slabs gain in DFT. Band edges are those of the unstrained bulk crystals in HSE06, plus any spin–orbit shift from r²SCAN in VASP, lined up by the atoms' potentials in each slab's middle, and followed to the interface along any field there.", "check_against_measurements": {"summary": "The barriers were compared with published measurements on 249 pairs, whatever face was measured and with a pair's two barriers related by its measured gap, and were 0.45 eV off for electrons and 0.53 for holes (root mean square), with the largest misses on wide gaps. Their differences between two substrates under one metal beat predicting none, though for electrons only narrowly without the gaps of over 5 eV, but those between two metals on one substrate didn't: they were 0.44 eV off against 0.38, though 70% of those measured at 0.2 eV or more had the right sign. The works were compared with those of 62 pairs, mostly from liquid drops on ceramics or glass and then raised by 28% (the median by which the solid metals' calculated surface energies exceed their liquids' measured surface tensions), and were 0.76 J/m² too high on average, most of all on nitrides, SiC and diamond, and their differences were worse than predicting none (1.04 against 0.54 J/m²). The dipole is unchecked. Where two metals' barriers were calculated to differ by 0.65 eV or more, the measured difference was typically a third of that, so a ranking of metals is the calculation's, and may not hold in real contacts. The 25 electron barriers that were calculated at 0.6 eV or less, with 1.5 eV or more for holes, were 0.5 eV too low on average. About a fifth of the library was added after this comparison: most of its magnets, ordered alloys and semimetals, every crystal of over 24 atoms, and those with Pr, Nd or a noble gas. Eleven electron barriers with those metals, seven of them Cr's, were then 0.77 eV off, or 0.43 without Cr on BN, which was 2.2 eV too low. Three more were stopped unfinished.", "properties": {"electron barrier": {"bar": "missed, with an error in a change of substrate of 0.63 eV, against a bar of 0.40 and 1.31 for predicting no change", "least_change_taken_as_resolved": "0.65 eV"}, "hole barrier": {"bar": "missed, with an error in a change of substrate of 0.80 eV, against a bar of 0.40 and 1.71 for predicting no change", "least_change_taken_as_resolved": "0.8 eV"}}, "failed": {"a barrier's change between two metals on one substrate": "an error of 0.44 eV, against a bar of 0.40 and 0.38 for predicting no change", "work of separation": "an error in a change of 1.04 J/m², against a bar of 0.45 and 0.54 for predicting no change"}}, "known_limit": "Against measurements of liquid metals on crystals with a gap, this method's works of separation did worse than predicting no change. They are those of ideal, clean faces, and can be many times the measured ones, above all on diamond, SiC and nitrides.", "warnings": ["Nothing tests how far the two crystals would react in time, or whether this interface could be grown. Other faces, endings or oxygen contents can give very different values."], "caution": "Some of these results are doubtful; see the notes after them.", "substrate": {"formula": "InNbO4", "space_group": "P2/c", "lattice_lengths_A": [4.849, 5.783, 5.146], "face": "(110)", "cells_in_the_ending": 1, "outer_planes_before_relaxing": "InNbO₂, O₂ at 0.8 Å, O₂ at 2.0 Å, InNbO₂ at 2.7 Å", "on_the_relaxed_bare_face": "each element's outermost atom lies at a depth of 0.0 Å for O, 0.6 Å for In and 0.7 Å for Nb", "hse06_gap_eV": 4.87, "r2scan_rvv10_gap_without_spin_orbit_coupling_eV": 3.82, "spin_orbit_coupling_included": true, "bare_ionisation_energy_eV": 8.07, "bare_electron_affinity_eV": 3.2}, "film": {"formula": "TaB2", "space_group": "P6/mmm", "lattice_lengths_A": [3.082, 3.082, 3.31], "face": "(10-11)", "cells_in_the_ending": 1, "outer_planes_before_relaxing": "B, Ta at 0.3 Å, B at 0.7 Å, B at 2.1 Å", "on_the_relaxed_bare_face": "each element's outermost atom lies at a depth of 0.0 Å for B and 0.4 Å for Ta", "note": "The lattice lengths are the unstrained crystal's, and the bare levels the strained film's.", "bare_work_function_eV": 4.49}, "fit": "6 cells of TaB₂(10-11) on 2 of InNbO₄(110), with [2-1-1-3] along [1-11], in 77.7 Å² and 228 atoms; the film is strained by +0.9% and −2.1% in the plane and +0.4% along its normal", "values": {"electron_barrier_eV": 0.91, "hole_barrier_eV": 3.96, "work_of_separation_J_per_m2": 1.5, "shortest_distance_across_A": 1.46, "interface_dipole_eV": 0.38}, "standard_errors": {}, "definitions": {"electron_barrier_eV": "The substrate's conduction edge less the Fermi level.", "hole_barrier_eV": "The Fermi level less the substrate's valence edge.", "work_of_separation_J_per_m2": "The energy to part the interface into two relaxed slabs, with the film still strained.", "shortest_distance_across_A": "The shortest distance between an atom of the substrate and one of the film.", "interface_dipole_eV": "How far joining raises the film's levels against the substrate's, from where a common vacuum level puts them."}, "search": ["the learned potential PET-MAD, with D3's dispersion, relaxed 32 placings, and has a work of separation of 1.66 J/m² for this one", "InNbO₄ ends, before relaxing and in one cell of its face, in InNbO₂, O₂ at 0.8 Å, O₂ at 2.0 Å, InNbO₂ at 2.7 Å", "TaB₂ ends, before relaxing and in one cell of its face, in B, Ta at 0.3 Å, B at 0.7 Å, B at 2.1 Å"], "other_endings": [], "bonding": "shortest distance across 1.46 Å (B–O, the film's atom first); contacts within 1.17 times their covalent radii and 0.7 Å of both atoms' shortest: B–O 1.3 per nm² at 1.46 Å, Ta–O 5.1 per nm² at 2.04–2.18 Å, B–Nb 5.1 per nm² at 2.39–2.71 Å, Ta–In 1.3 per nm² at 2.77 Å", "structure": {"cell_A": [[5.06, 7.547, 0.0], [-5.233, 7.547, 0.0], [0.0, 0.0, 44.8]], "symbols": "O O Nb In O O O O In Nb O O O O Nb In O O O O In Nb O O O O Nb In O O O O In Nb O O O O Nb In O O O O In Nb O O O O Nb In O O O O In Nb O O O O Nb In O O O O In Nb O O O O Nb In O O O O In Nb O O O O Nb In O O O O In Nb O O O O Nb In O O O O In Nb O O O O Nb In O O O O In Nb O O B Ta B B Ta B B Ta B B Ta B B Ta B B Ta B B Ta B B Ta B B Ta B B Ta B B Ta B B Ta B B Ta B B Ta B B Ta B B Ta B B Ta B B Ta B B Ta B B Ta B B Ta B B Ta B B Ta B B Ta B B Ta B B Ta B B Ta B B Ta B B Ta B B Ta B B Ta B B Ta B B Ta B B Ta B B Ta B B Ta B", "substrate_atoms": 120, "positions_from_the_learned_potential_A": [[1.76, 4.56, 6.96], [-3.95, 8.6, 6.9], [1.27, 2.82, 7.61], [1.54, 6.58, 7.53], [-0.53, 10.74, 8.02], [3.4, 7.21, 8.16], [-3.09, 10.1, 9.25], [0.53, 6.24, 9.34], [-1.25, 10.97, 9.95], [4.0, 7.19, 9.88], [-0.42, 8.91, 10.14], [3.05, 5.29, 10.16], [2.35, 7.55, 10.95], [0.63, 3.93, 11.02], [1.42, 5.63, 11.23], [-3.8, 9.37, 11.24], [-0.28, 14.16, 11.75], [-2.04, 10.39, 11.91], [2.17, 5.52, 12.95], [0.46, 1.75, 13.1], [3.95, 6.56, 13.6], [-1.24, 10.31, 13.62], [-0.49, 12.02, 13.82], [-2.2, 8.4, 13.86], [-2.86, 10.64, 14.7], [0.57, 7.02, 14.74], [-3.82, 8.73, 14.94], [1.37, 4.94, 14.96], [-0.29, 9.74, 15.46], [3.15, 5.98, 15.61], [-3.06, 8.64, 16.66], [0.38, 4.87, 16.82], [-1.29, 9.67, 17.32], [3.9, 5.88, 17.33], [-0.49, 7.59, 17.54], [-2.28, 11.52, 17.57], [2.28, 6.21, 18.42], [0.57, 2.59, 18.45], [1.33, 4.3, 18.66], [-3.86, 8.06, 18.67], [-0.38, 12.86, 19.17], [-2.09, 9.09, 19.33], [2.09, 4.18, 20.41], [-4.83, 8.02, 20.55], [-1.39, 12.75, 21.0], [-1.26, 8.97, 20.98], [-0.57, 10.7, 21.27], [2.9, 7.08, 21.29], [-2.87, 9.35, 22.32], [0.43, 5.65, 22.22], [1.26, 7.37, 22.43], [1.3, 3.65, 22.36], [-0.33, 8.45, 22.82], [3.0, 4.67, 23.1], [2.05, 7.17, 24.02], [0.11, 4.95, 25.13], [-1.79, 8.86, 24.22], [-1.37, 12.02, 24.76], [-0.61, 13.73, 25.1], [-2.79, 10.45, 25.04], [1.67, 12.1, 6.96], [1.2, 8.6, 6.9], [1.18, 10.36, 7.61], [-3.61, 6.58, 7.53], [-0.44, 3.19, 8.02], [-1.75, 7.21, 8.16], [2.06, 10.1, 9.25], [0.44, 13.78, 9.34], [-1.17, 3.42, 9.95], [-1.14, 7.19, 9.88], [-0.33, 1.37, 10.14], [-2.09, 5.29, 10.16], [-2.79, 7.55, 10.95], [0.54, 11.48, 11.02], [-3.73, 5.63, 11.23], [1.34, 9.37, 11.24], [-0.2, 6.62, 11.75], [-1.95, 2.85, 11.91], [-2.97, 5.52, 12.95], [0.38, 9.3, 13.1], [-1.2, 6.56, 13.6], [-1.16, 2.77, 13.62], [-0.4, 4.48, 13.82], [2.95, 8.4, 13.86], [2.28, 10.64, 14.7], [-4.57, 7.02, 14.74], [1.33, 8.73, 14.94], [1.29, 12.49, 14.96], [-0.2, 2.2, 15.46], [-2.0, 5.98, 15.61], [2.09, 8.64, 16.66], [0.29, 12.42, 16.82], [-1.2, 2.12, 17.32], [-1.24, 5.88, 17.33], [4.66, 7.59, 17.54], [-2.2, 3.97, 17.57], [-2.86, 6.21, 18.42], [0.49, 10.14, 18.45], [1.24, 11.85, 18.66], [1.29, 8.06, 18.67], [-0.29, 5.31, 19.17], [3.06, 9.09, 19.33], [2.01, 11.74, 20.42], [0.3, 7.97, 20.49], [-1.3, 5.23, 21.04], [3.79, 8.97, 21.04], [-0.49, 3.14, 21.38], [-2.29, 7.11, 21.25], [2.23, 9.32, 22.21], [0.33, 13.2, 22.18], [-3.94, 7.33, 22.33], [1.21, 11.15, 22.41], [-0.23, 0.86, 22.93], [-2.15, 4.72, 23.17], [-3.04, 7.09, 23.96], [0.08, 11.0, 24.24], [3.76, 8.28, 24.71], [-1.7, 5.49, 24.86], [-0.91, 7.28, 25.22], [-2.19, 3.59, 25.65], [-2.54, 6.54, 37.9], [-0.25, 6.35, 37.48], [-2.2, 4.9, 37.65], [1.98, 11.79, 35.84], [-2.5, 6.58, 35.49], [0.63, 12.7, 35.16], [-1.07, 5.72, 33.77], [2.07, 11.85, 33.42], [-2.39, 6.65, 33.08], [-3.28, 5.99, 31.69], [-0.92, 5.82, 31.34], [-2.85, 4.41, 30.99], [-1.22, 7.5, 29.61], [-3.15, 6.08, 29.25], [-0.79, 5.91, 28.91], [-1.69, 5.26, 27.55], [-1.06, 7.58, 27.21], [-3.03, 6.11, 26.83], [-0.8, 4.02, 37.9], [1.49, 3.83, 37.48], [-0.46, 2.38, 37.65], [3.72, 9.28, 35.84], [-0.76, 4.06, 35.49], [2.38, 10.18, 35.16], [0.68, 3.21, 33.77], [3.81, 9.33, 33.42], [-0.64, 4.13, 33.08], [-1.54, 3.47, 31.69], [0.82, 3.31, 31.32], [-1.1, 1.88, 31.0], [0.53, 4.97, 29.58], [-1.42, 3.54, 29.28], [0.92, 3.39, 28.85], [0.03, 2.72, 27.33], [0.62, 5.08, 27.1], [-1.34, 3.64, 26.85], [-0.01, 10.31, 37.9], [2.27, 10.12, 37.48], [0.33, 8.67, 37.65], [-0.55, 8.02, 35.84], [0.03, 10.35, 35.49], [-1.9, 8.93, 35.16], [1.46, 9.5, 33.77], [-0.46, 8.07, 33.42], [0.14, 10.42, 33.08], [-0.75, 9.76, 31.69], [1.6, 9.6, 31.35], [-0.33, 8.17, 31.0], [1.3, 11.27, 29.6], [-0.63, 9.84, 29.26], [1.71, 9.66, 28.94], [0.86, 9.02, 27.31], [1.42, 11.33, 27.26], [-0.52, 9.92, 26.9], [0.94, 1.51, 37.9], [-2.0, 8.86, 37.48], [-3.95, 7.41, 37.65], [0.23, 14.31, 35.84], [0.99, 1.55, 35.49], [4.12, 7.67, 35.16], [-2.81, 8.24, 33.77], [0.32, 14.36, 33.42], [-4.13, 9.16, 33.08], [0.21, 0.96, 31.69], [-2.67, 8.34, 31.33], [-4.59, 6.91, 31.0], [-2.98, 10.01, 29.57], [0.35, 1.03, 29.27], [-2.55, 8.42, 28.88], [-3.44, 7.75, 27.29], [-2.85, 10.1, 27.14], [0.42, 1.11, 26.88], [1.73, 7.8, 37.9], [4.02, 7.6, 37.48], [2.07, 6.16, 37.65], [1.19, 5.5, 35.84], [1.77, 7.84, 35.49], [-0.15, 6.41, 35.16], [3.21, 6.98, 33.77], [1.28, 5.56, 33.42], [1.89, 7.91, 33.08], [0.99, 7.24, 31.69], [3.35, 7.07, 31.35], [1.42, 5.65, 30.99], [3.05, 8.75, 29.65], [1.13, 7.33, 29.29], [3.47, 7.14, 28.94], [2.57, 6.49, 27.4], [3.18, 8.77, 27.35], [1.26, 7.41, 26.95], [3.47, 5.28, 37.9], [0.53, 12.64, 37.48], [-1.42, 11.19, 37.65], [-2.3, 10.53, 35.84], [3.52, 5.32, 35.49], [1.59, 3.89, 35.16], [-0.28, 12.01, 33.77], [-2.21, 10.59, 33.42], [-1.6, 12.94, 33.08], [2.74, 4.73, 31.69], [-0.14, 12.11, 31.34], [-2.07, 10.68, 30.98], [-0.43, 13.78, 29.61], [2.87, 4.8, 29.25], [-0.03, 12.2, 28.92], [-0.91, 11.51, 27.42], [-0.32, 13.84, 27.19], [2.95, 4.89, 26.92]], "relaxed_positions_A": [[1.76, 4.56, 6.96], [-3.95, 8.6, 6.9], [1.27, 2.82, 7.61], [1.54, 6.58, 7.53], [-0.53, 10.74, 8.02], [3.4, 7.21, 8.16], [-3.09, 10.1, 9.25], [0.53, 6.24, 9.34], [-1.25, 10.97, 9.95], [4.0, 7.19, 9.88], [-0.42, 8.91, 10.14], [3.05, 5.29, 10.16], [2.35, 7.55, 10.95], [0.63, 3.93, 11.02], [1.42, 5.63, 11.23], [-3.8, 9.37, 11.24], [-0.28, 14.16, 11.75], [-2.04, 10.39, 11.91], [2.17, 5.52, 12.95], [0.46, 1.75, 13.1], [3.95, 6.56, 13.6], [-1.24, 10.31, 13.62], [-0.49, 12.02, 13.82], [-2.2, 8.4, 13.86], [-2.86, 10.64, 14.7], [0.57, 7.02, 14.74], [-3.82, 8.73, 14.94], [1.37, 4.94, 14.96], [-0.29, 9.74, 15.46], [3.15, 5.98, 15.61], [-3.06, 8.64, 16.66], [0.38, 4.87, 16.82], [-1.29, 9.67, 17.32], [3.9, 5.88, 17.33], [-0.49, 7.59, 17.54], [-2.28, 11.52, 17.57], [2.28, 6.21, 18.42], [0.57, 2.59, 18.45], [1.33, 4.3, 18.66], [-3.86, 8.06, 18.67], [-0.38, 12.86, 19.17], [-2.09, 9.09, 19.33], [2.07, 4.18, 20.4], [-4.84, 8.02, 20.52], [-1.4, 12.74, 21.04], [-1.26, 8.97, 20.99], [-0.56, 10.7, 21.24], [2.9, 7.08, 21.27], [-2.86, 9.35, 22.3], [0.44, 5.66, 22.2], [1.27, 7.37, 22.43], [1.3, 3.66, 22.46], [-0.34, 8.42, 22.81], [3.03, 4.69, 23.1], [2.01, 7.18, 24.03], [0.18, 4.9, 25.06], [-1.78, 8.85, 24.24], [-1.37, 11.98, 24.79], [-0.64, 13.72, 25.08], [-2.81, 10.42, 25.02], [1.67, 12.1, 6.96], [1.2, 8.6, 6.9], [1.18, 10.36, 7.61], [-3.61, 6.58, 7.53], [-0.44, 3.19, 8.02], [-1.75, 7.21, 8.16], [2.06, 10.1, 9.25], [0.44, 13.78, 9.34], [-1.17, 3.42, 9.95], [-1.14, 7.19, 9.88], [-0.33, 1.37, 10.14], [-2.09, 5.29, 10.16], [-2.79, 7.55, 10.95], [0.54, 11.48, 11.02], [-3.73, 5.63, 11.23], [1.34, 9.37, 11.24], [-0.2, 6.62, 11.75], [-1.95, 2.85, 11.91], [-2.97, 5.52, 12.95], [0.38, 9.3, 13.1], [-1.2, 6.56, 13.6], [-1.16, 2.77, 13.62], [-0.4, 4.48, 13.82], [2.95, 8.4, 13.86], [2.28, 10.64, 14.7], [-4.57, 7.02, 14.74], [1.33, 8.73, 14.94], [1.29, 12.49, 14.96], [-0.2, 2.2, 15.46], [-2.0, 5.98, 15.61], [2.09, 8.64, 16.66], [0.29, 12.42, 16.82], [-1.2, 2.12, 17.32], [-1.24, 5.88, 17.33], [4.66, 7.59, 17.54], [-2.2, 3.97, 17.57], [-2.86, 6.21, 18.42], [0.49, 10.14, 18.45], [1.24, 11.85, 18.66], [1.29, 8.06, 18.67], [-0.29, 5.31, 19.17], [3.06, 9.09, 19.33], [2.01, 11.73, 20.39], [0.29, 7.97, 20.48], [-1.3, 5.22, 21.06], [3.81, 8.98, 21.06], [-0.47, 3.14, 21.38], [-2.3, 7.1, 21.22], [2.23, 9.32, 22.2], [0.36, 13.18, 22.15], [-3.93, 7.32, 22.33], [1.21, 11.16, 22.45], [-0.24, 0.86, 22.9], [-2.12, 4.73, 23.13], [-3.08, 7.11, 23.96], [0.05, 10.92, 24.21], [3.74, 8.26, 24.71], [-1.6, 5.45, 24.84], [-0.93, 7.24, 25.23], [-2.19, 3.65, 25.64], [-2.5, 6.51, 37.93], [-0.21, 6.32, 37.51], [-2.16, 4.87, 37.68], [2.02, 11.76, 35.87], [-2.46, 6.55, 35.52], [0.67, 12.67, 35.2], [-1.03, 5.69, 33.8], [2.11, 11.82, 33.46], [-2.34, 6.62, 33.11], [-3.24, 5.96, 31.72], [-0.89, 5.8, 31.38], [-2.82, 4.37, 31.01], [-1.2, 7.5, 29.63], [-3.13, 6.08, 29.28], [-0.77, 5.89, 28.93], [-1.69, 5.25, 27.53], [-1.06, 7.58, 27.24], [-3.04, 6.09, 26.88], [-0.76, 3.99, 37.93], [1.53, 3.8, 37.51], [-0.42, 2.35, 37.68], [3.76, 9.25, 35.87], [-0.71, 4.03, 35.52], [2.42, 10.15, 35.2], [0.72, 3.18, 33.8], [3.85, 9.3, 33.46], [-0.6, 4.1, 33.11], [-1.49, 3.44, 31.72], [0.85, 3.29, 31.37], [-1.07, 1.86, 31.03], [0.54, 4.96, 29.61], [-1.4, 3.54, 29.29], [0.93, 3.37, 28.89], [0.02, 2.69, 27.32], [0.6, 5.03, 27.16], [-1.35, 3.62, 26.84], [0.03, 10.28, 37.93], [2.32, 10.09, 37.51], [0.37, 8.64, 37.68], [-0.51, 7.99, 35.87], [0.07, 10.32, 35.52], [-1.86, 8.9, 35.2], [1.5, 9.47, 33.8], [-0.42, 8.04, 33.46], [0.19, 10.39, 33.11], [-0.71, 9.73, 31.72], [1.63, 9.57, 31.4], [-0.29, 8.14, 31.04], [1.32, 11.25, 29.64], [-0.61, 9.83, 29.3], [1.73, 9.65, 28.99], [0.87, 8.99, 27.08], [1.42, 11.28, 27.31], [-0.52, 9.89, 26.92], [0.99, 1.48, 37.93], [-1.96, 8.83, 37.51], [-3.9, 7.38, 37.68], [0.28, 14.28, 35.87], [1.03, 1.52, 35.52], [4.16, 7.64, 35.2], [-2.77, 8.21, 33.8], [0.36, 14.33, 33.46], [-4.09, 9.13, 33.11], [0.25, 0.93, 31.72], [-2.64, 8.31, 31.39], [-4.56, 6.88, 31.03], [-2.96, 9.99, 29.61], [0.37, 1.01, 29.31], [-2.53, 8.41, 28.93], [-3.45, 7.72, 27.14], [-2.87, 10.07, 27.17], [0.4, 1.09, 26.91], [1.77, 7.77, 37.93], [4.06, 7.57, 37.51], [2.11, 6.13, 37.68], [1.23, 5.47, 35.87], [1.82, 7.81, 35.52], [-0.11, 6.38, 35.2], [3.25, 6.95, 33.8], [1.32, 5.53, 33.46], [1.93, 7.88, 33.11], [1.04, 7.21, 31.72], [3.38, 7.05, 31.39], [1.45, 5.62, 31.02], [3.07, 8.73, 29.66], [1.14, 7.3, 29.33], [3.49, 7.12, 28.96], [2.56, 6.46, 27.36], [3.15, 8.74, 27.38], [1.24, 7.37, 26.96], [3.52, 5.25, 37.93], [0.57, 12.61, 37.51], [-1.37, 11.16, 37.68], [-2.25, 10.5, 35.87], [3.56, 5.29, 35.52], [1.63, 3.86, 35.2], [-0.24, 11.98, 33.8], [-2.17, 10.56, 33.46], [-1.56, 12.91, 33.11], [2.78, 4.7, 31.72], [-0.11, 12.09, 31.39], [-2.04, 10.65, 31.01], [-0.42, 13.77, 29.63], [2.88, 4.78, 29.28], [-0.01, 12.18, 28.95], [-0.9, 11.49, 27.4], [-0.32, 13.82, 27.22], [2.95, 4.85, 26.96]], "largest_force_eV_per_A": 0.04}, "notes_on_the_results": {"warnings": ["The joined cell has rearranged, moving an atom of O in InNbO₄ by 1.6 Å, and another search could end elsewhere.", "The crystals have begun to react or mix, and the values include that. These atoms have lost at least half of their shortest bonds to their own crystal, and are bonded to the other: 1 O of InNbO₄ (from In to Ta) and 1 O of InNbO₄ (from In to B)."]}, "run_times": ["structure search with the learned potential PET-MAD and D3 (228 atoms): 323 s on 16 vCPUs (Intel Xeon).", "r²SCAN+rVV10 potentials and edges of a bulk crystal in our DFT code (12 atoms): 7 s on 16 vCPUs (AMD EPYC).", "HSE06 band edges of a bulk crystal in our DFT code (12 atoms): 10 s on 16 vCPUs (AMD EPYC).", "r²SCAN+rVV10 relaxation of a slab in our DFT code, 3 runs (108 to 228 atoms): 61 to 658 s each on 16 vCPUs (AMD EPYC, Intel Xeon).", "r²SCAN+rVV10 single point of a slab in our DFT code (228 atoms): 205 s on 60 vCPUs (AMD EPYC).", "r²SCAN+rVV10 single point of a slab in our DFT code, 2 runs (108 to 120 atoms): 61 to 122 s each on 16 vCPUs (AMD EPYC)."]}